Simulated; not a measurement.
{"material": "amorphous Si₅₁Al₄₄Ti₅ oxide", "family": "silicate, aluminate and oxynitride glasses", "design": {"Al": 44, "Mg": 0, "Sr": 0, "La": 0, "Y": 0, "Sc": 0, "Ta": 0, "Ti": 5, "nitrogen": 0}, "nominal_atomic_percent": {"Si": 18.34, "Al": 15.83, "Ti": 1.8, "O": 64.03}, "method": "One small cell of this glass, which a learned potential quenched from the melt. r²SCAN in the DFT code relaxed the atoms without spin, in a cell whose volume the potential had set, and HSE06 was run on the result. A gap lies between a cell's highest filled and lowest empty levels at Γ, so tail and defect states count. The formation energy is from the elements' crystals and O₂ and N₂ molecules, with no correction. The quench is many orders of magnitude faster than any real melt's, and the glass has no hydrogen or pores, so a deposited film may be denser or lighter. This composition may crystallise or unmix when it is really melted.", "check_against_measurements": "None of these values has been checked against measurements.", "atoms_in_the_cell": {"Al": 12, "O": 50, "Si": 14, "Ti": 2}, "shows_crystalline_order": false, "formation_energy_ev_per_atom": -3.008, "r2scan_gap_ev": 3.567, "hse06_gap_ev": 4.939, "relaxation": {"converged": true, "steps": 9, "energy_change_ev": -0.109, "largest_force_left_ev_per_angstrom": 0.018}, "structure_from_the_learned_potential": {"cubic_cell_side_angstrom": 10.235, "positions_angstrom": {"Al": [[8.304, 2.922, 3.796], [4.475, 4.359, 6.779], [3.752, 9.955, 5.692], [9.819, 3.088, 6.312], [3.093, 8.417, 3.534], [2.215, 3.725, 8.004], [5.989, 3.057, 5.035], [0.503, 3.331, 0.41], [3.727, 3.512, 3.586], [0.626, 8.605, 1.815], [8.03, 0.607, 6.057], [5.09, 1.871, 7.659]], "O": [[0.42, 4.243, 2.061], [4.179, 0.953, 1.665], [2.127, 0.305, 5.914], [2.06, 3.077, 3.817], [9.791, 3.576, 4.568], [9.362, 7.128, 4.978], [1.128, 5.579, 4.26], [7.841, 9.272, 5.405], [0.475, 9.224, 0.162], [4.169, 6.356, 0.309], [6.961, 6.91, 4.278], [7.065, 4.204, 3.999], [6.524, 0.185, 2.746], [5.707, 1.439, 9.195], [1.327, 7.224, 6.331], [5.96, 3.23, 6.791], [7.826, 0.344, 0.142], [0.316, 6.893, 1.406], [5.938, 7.598, 8.968], [4.123, 9.935, 3.912], [8.629, 2.106, 2.359], [4.432, 8.991, 0.305], [3.606, 8.174, 5.494], [9.758, 1.27, 6.004], [9.181, 4.074, 7.551], [9.432, 9.444, 2.487], [4.488, 4.177, 5.018], [7.908, 2.819, 9.489], [7.525, 7.096, 6.851], [2.544, 0.532, 9.928], [4.932, 0.62, 6.489], [6.016, 5.777, 2.075], [3.764, 2.999, 7.818], [2.403, 9.247, 1.958], [9.377, 4.704, 0.04], [1.328, 8.112, 3.775], [7.251, 5.364, 8.804], [5.153, 5.954, 7.148], [8.519, 5.6, 2.489], [2.774, 5.121, 7.043], [3.339, 7.773, 8.452], [7.482, 1.968, 5.025], [1.608, 3.936, 9.545], [5.006, 2.192, 3.72], [3.906, 7.086, 2.861], [7.765, 0.828, 7.733], [3.758, 4.506, 2.195], [0.235, 1.658, 0.269], [0.659, 0.38, 8.162], [1.224, 2.689, 6.906]], "Si": [[7.906, 7.682, 5.388], [1.001, 1.014, 6.749], [0.711, 7.057, 4.848], [5.043, 0.715, 2.995], [4.458, 7.665, 9.639], [7.3, 1.308, 9.186], [8.374, 4.239, 8.94], [4.394, 5.936, 1.878], [7.086, 5.694, 3.244], [0.91, 0.372, 9.773], [0.881, 4.12, 3.689], [9.724, 5.577, 1.455], [3.357, 10.045, 0.866], [6.489, 6.5, 7.912]], "Ti": [[3.059, 6.991, 6.849], [8.204, 0.378, 1.921]]}}, "structure_relaxed_by_dft": {"cubic_cell_side_angstrom": 10.235, "positions_angstrom": {"Al": [[8.319, 2.894, 3.775], [4.492, 4.361, 6.768], [3.794, 9.935, 5.703], [9.796, 3.056, 6.316], [3.071, 8.411, 3.518], [2.231, 3.755, 7.99], [6.005, 3.05, 5.044], [0.549, 3.372, 0.375], [3.741, 3.519, 3.581], [0.578, 8.628, 1.8], [8.053, 0.583, 6.072], [5.102, 1.872, 7.654]], "O": [[0.436, 4.266, 2.053], [4.163, 0.936, 1.67], [2.182, 0.327, 5.954], [2.066, 3.1, 3.834], [9.795, 3.583, 4.563], [9.358, 7.127, 4.973], [1.137, 5.599, 4.268], [7.821, 9.26, 5.397], [0.409, 9.268, 0.168], [4.184, 6.345, 0.3], [6.951, 6.886, 4.292], [7.076, 4.179, 3.977], [6.517, 0.169, 2.774], [5.71, 1.402, 9.183], [1.311, 7.234, 6.362], [5.971, 3.237, 6.794], [7.851, 0.336, 0.137], [0.301, 6.899, 1.413], [5.95, 7.622, 8.969], [4.106, 9.916, 3.911], [8.639, 2.077, 2.347], [4.435, 8.98, 0.315], [3.612, 8.152, 5.52], [9.793, 1.243, 5.982], [9.148, 4.044, 7.551], [9.388, 9.441, 2.496], [4.53, 4.19, 4.992], [7.865, 2.832, 9.514], [7.525, 7.101, 6.858], [2.53, 0.508, 9.928], [4.98, 0.631, 6.462], [5.984, 5.769, 2.092], [3.764, 2.999, 7.786], [2.378, 9.228, 1.938], [9.391, 4.7, 0.034], [1.316, 8.137, 3.813], [7.246, 5.379, 8.818], [5.147, 5.955, 7.187], [8.496, 5.603, 2.464], [2.788, 5.12, 6.979], [3.336, 7.769, 8.466], [7.519, 1.975, 5.047], [1.653, 4.025, 9.538], [5.003, 2.174, 3.732], [3.847, 7.048, 2.861], [7.816, 0.875, 7.735], [3.731, 4.482, 2.168], [0.275, 1.71, 0.232], [0.664, 0.386, 8.164], [1.205, 2.7, 6.924]], "Si": [[7.895, 7.671, 5.386], [1.026, 1.017, 6.754], [0.709, 7.073, 4.87], [5.035, 0.698, 3.0], [4.474, 7.66, 9.642], [7.305, 1.304, 9.199], [8.35, 4.231, 8.943], [4.368, 5.923, 1.866], [7.071, 5.678, 3.238], [0.898, 0.385, 9.77], [0.89, 4.139, 3.69], [9.714, 5.583, 1.442], [3.35, 10.03, 0.864], [6.484, 6.51, 7.925]], "Ti": [[3.042, 6.991, 6.875], [8.179, 0.361, 1.915]]}}, "run_times": ["a learned potential's quench at 7 K/ps in LAMMPS, 4 melts to a run, 4 runs (398 to 403 atoms): 3,214 to 5,199 s each on 4 vCPUs (AMD EPYC).", "a learned potential's quench of 6 small cells in LAMMPS (78 atoms): 194 s on 4 vCPUs (AMD EPYC).", "r²SCAN relaxation, 6 runs (78 to 83 atoms): 30 to 86 s each on 16 vCPUs (Intel Xeon).", "r²SCAN single point, 6 runs (78 to 83 atoms): 7 to 13 s each on 16 vCPUs (Intel Xeon).", "HSE06 single point, 6 runs (78 to 83 atoms): 20 to 48 s each on 16 vCPUs (Intel Xeon)."]}